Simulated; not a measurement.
{"subject": "Segregation of Ag to the (11-21)[1-100] symmetric tilt boundary of Ru (hcp)", "series": ["Guests at the (11-21)[1-100] symmetric tilt boundary of Ru (hcp), in which the guest changes", "Ag at the grain boundaries of Ru (hcp), in which the boundary changes", "Ag at the (11-21)[1-100] symmetric tilt boundary of hcp metals, in which the host changes"], "method": "Plane-wave PAW r²SCAN, at a cutoff of 450 eV, with no spin–orbit coupling, zero-point energy or entropy. The periodic cell has 160 sites and one guest for every 0.84 nm² of the boundary, 9.4 Å from its images. Its size is fixed, and its second boundary, whose atoms are held, is 12.9 Å away. The learned potential PET-MAD proposed forms at the boundary from 21 starts. r²SCAN relaxed 6 of those forms, mostly the likeliest to be lowest. The perfect crystal, in a cell of 96 sites, was searched likewise. The starts had the guest both on sites and in holes, and an atom that it replaces goes to the perfect crystal. A guest beside a vacancy wasn't tried, and a large one may lie lower there. Relaxations ran to 0.015 eV/Å, looser than the program's default, on 5 k-points with a Gaussian smearing of 0.25 eV. Each energy is a single point on 29 k-points, at a smearing of 0.15 eV, with a search for lower electronic states, extrapolated to no smearing. In those the program solves a few k-points and interpolates to the rest, which isn't its default, and the search's trials take a coarser mesh. The other cells' meshes are about as dense. The other methods are such single points on r²SCAN's lowest structures, scaled to their own volume of Ru: PBEsol (360 eV, lengths × 0.9954) and RPBE (360 eV, lengths × 1.0116). Neighbours are an element's atoms up to 1.25 times as far as its nearest. A segregation energy is a form's energy less that of the guest's lowest form in the perfect crystal, so a negative one means that the boundary binds it. Whether the guest would dissolve or precipitate isn't tested.", "known_errors": "In our tests on 14 cases in metals, twice the area moved the lowest segregation energy by 0.04 eV on average (6% of the mean size, and at most 0.20 eV), and the change in the work of separation by 0.05 eV on average (5% of the mean size, and at most 0.39 eV). Harder searches on other potentials found a form over 0.05 eV lower, in the bulk or at the boundary, in none of 40 random cases, and on the faces in 1 of 40.", "lab_check": "This sort missed its lab check, of segregation energies in metals. Differences between guests' enthalpies in one metal were off by 0.43 eV, or 139% of their measured size. The median of three of our higher-energy boundaries stood for a polycrystal. Ours is the lowest site's energy at 0 K, while a measurement is made hot, and averages over many sites.", "clean_boundary": {"method": "r²SCAN", "crystal": "hcp", "disorientation_deg": 35.21, "energy_J_m2": 0.995, "excess_volume_A": 0.05, "work_of_separation_J_m2": 6.13, "roomiest_hole_radius_A": 1.89, "roomiest_hole_radius_in_the_bulk_A": 1.89, "repeat_in_coincidence_cells": 1, "found_by": "A search of 2,897 trials on interatomic potentials, ranked by the learned PET-MAD, varied the grains' slide, the boundary's number of atoms and its repeat, at the crystal's composition. r²SCAN relaxed the lowest candidates, and this is the lowest of those that ended soundly, or the simplest that ties with it."}, "in_the_perfect_crystal": [{"form": "in place of Ru", "r²SCAN": {"site_without_the_guest": {"neighbours": "12 Ru at a mean 2.67 Å", "Voronoi_volume_A3": 13.5}, "guest_to_neighbours_A": {"Ru": [2.69, 2.69, 2.69, 2.7, 2.7, 2.7, 2.74, 2.74, 2.74, 2.74, 2.74, 2.74]}, "guest_Voronoi_volume_A3": 14.2, "largest_move_of_the_host_A": 0.06, "guest_Bader_charge_e": -0.12}}], "at_the_boundary": [{"form": "in place of Ru, 0.7 Å from the plane", "such_places_per_nm2": 9.55, "r²SCAN": {"site_without_the_guest": {"neighbours": "12 Ru at a mean 2.71 Å", "Voronoi_volume_A3": 13.7}, "guest_to_neighbours_A": {"Ru": [2.6, 2.63, 2.64, 2.69, 2.72, 2.72, 2.72, 2.74, 2.75, 2.83, 2.95, 3.06]}, "guest_Voronoi_volume_A3": 14.5, "guest_Bader_charge_e": -0.12}}, {"form": "in place of Ru, 1.3 Å from the plane (the roomiest site)", "such_places_per_nm2": 9.55, "r²SCAN": {"site_without_the_guest": {"neighbours": "12 Ru at a mean 2.70 Å", "Voronoi_volume_A3": 13.7}, "guest_to_neighbours_A": {"Ru": [2.62, 2.62, 2.65, 2.7, 2.71, 2.71, 2.73, 2.75, 2.75, 2.78, 2.94, 3.12]}, "guest_Voronoi_volume_A3": 14.6, "largest_move_of_the_host_A": 0.13}}, {"form": "in place of Ru, on the plane", "such_places_per_nm2": 4.77, "r²SCAN": {"site_without_the_guest": {"neighbours": "12 Ru at a mean 2.70 Å", "Voronoi_volume_A3": 13.7}, "guest_to_neighbours_A": {"Ru": [2.63, 2.63, 2.66, 2.66, 2.67, 2.67, 2.76, 2.76, 2.82, 2.82, 2.91, 2.91]}, "guest_Voronoi_volume_A3": 14.4, "largest_move_of_the_host_A": 0.07, "guest_Bader_charge_e": -0.14}}, {"form": "in place of Ru, 1.9 Å from the plane", "such_places_per_nm2": 9.55, "r²SCAN": {"site_without_the_guest": {"neighbours": "12 Ru at a mean 2.68 Å", "Voronoi_volume_A3": 13.6}, "guest_to_neighbours_A": {"Ru": [2.65, 2.67, 2.68, 2.7, 2.72, 2.72, 2.73, 2.73, 2.77, 2.78, 2.87, 2.89]}, "guest_Voronoi_volume_A3": 14.5, "largest_move_of_the_host_A": 0.19, "guest_Bader_charge_e": -0.12}}, {"form": "in place of Ru, 2.6 Å from the plane (the tightest site)", "such_places_per_nm2": 9.55, "r²SCAN": {"site_without_the_guest": {"neighbours": "12 Ru at a mean 2.67 Å", "Voronoi_volume_A3": 13.4}, "guest_to_neighbours_A": {"Ru": [2.68, 2.7, 2.7, 2.7, 2.7, 2.71, 2.72, 2.74, 2.76, 2.77, 2.77, 2.78]}, "guest_Voronoi_volume_A3": 14.3, "largest_move_of_the_host_A": 0.13, "guest_Bader_charge_e": -0.12}}, {"form": "in place of Ru, 3.2 Å from the plane", "such_places_per_nm2": 9.55, "r²SCAN": {"site_without_the_guest": {"neighbours": "12 Ru at a mean 2.67 Å", "Voronoi_volume_A3": 13.4}, "guest_to_neighbours_A": {"Ru": [2.68, 2.68, 2.69, 2.69, 2.71, 2.72, 2.73, 2.73, 2.75, 2.76, 2.76, 2.78]}, "guest_Voronoi_volume_A3": 14.3, "largest_move_of_the_host_A": 0.14, "guest_Bader_charge_e": -0.12}}], "cohesion": {"method": "The cell is parted at the weakest cut that was found for the clean boundary (others may be as weak) by 13 Å of vacuum, with a dipole correction, and relaxed. The change in the work of separation is the guest's energy on the faces less that in its lowest form at the boundary (Rice and Wang's measure), so a positive one strengthens it and a negative one embrittles it. This is ideal brittle parting, with no plasticity, and it matters only as far as the guest gathers there. r²SCAN relaxed 3 of the potential's forms on the faces.", "lab_check": "This sort passed its lab check, of the sign of a guest's effect on cohesion in metals. Most of those measurements are loose, and the size of the change is unchecked.", "doubts": ["Some of these results are doubtful; see the notes after them."], "with_the_guest_in_its_lowest_form_on_or_just_under_either_face": {"form": "added, 1.0 Å beyond the outermost plane of a face", "r²SCAN": {"guest_to_neighbours_A": {"Ru": [2.78, 2.79, 2.81, 2.82, 2.85, 2.85]}, "largest_move_of_the_host_A": 0.07, "guest_Bader_charge_e": -0.08, "change_in_work_function_eV": 0.03, "segregation_energy_eV": -2.49}, "change_in_work_of_separation_eV_per_guest": {"r²SCAN": -2.0, "PBEsol": -2.01, "RPBE": -2.05}, "at_this_coverage": {"r²SCAN": {"J_m2": -0.38, "percent_of_the_clean_work": -6.2}}, "agreement": "The methods agree on the sign. In r²SCAN, PBEsol and RPBE it lowers the work of separation of the boundary. They span 0.05 eV, or 2% of the largest."}, "with_the_guest_left_where_that_cut_finds_it": {"form": "in place of Ru, 0.3 Å beyond the outermost plane of a face", "r²SCAN": {"site_without_the_guest": {"neighbours": "6 Ru at a mean 2.59 Å"}, "guest_off_that_site_A": 0.32, "guest_to_neighbours_A": {"Ru": [2.76, 2.76, 2.78, 2.82, 2.84, 2.85]}, "largest_move_of_the_host_A": 0.09, "guest_Bader_charge_e": -0.05, "change_in_work_function_eV": 0.01, "segregation_energy_eV": -2.46}, "change_in_work_of_separation_eV_per_guest": {"r²SCAN": -1.97, "PBEsol": -1.99, "RPBE": -2.01}, "at_this_coverage": {"r²SCAN": {"J_m2": -0.38, "percent_of_the_clean_work": -6.1}}, "agreement": "The methods agree on the sign. In r²SCAN, PBEsol and RPBE it lowers the work of this parting, which isn't the easiest. They span 0.04 eV, or 2% of the largest."}, "notes_on_the_results": {"doubts": ["In r²SCAN, on the faces, the cell without the guest is magnetic, which may be an artefact."]}}, "structure": {"about": "The lowest form at the boundary, relaxed in r²SCAN, in Å, from the guest outwards. The boundary is normal to z.", "cell": [[9.367, 0.0, 0.0], [-4.684, 8.943, 0.0], [0.0, 0.0, 25.881]], "atoms": "Ag 0.00 0.00 0.00; Ru -2.21 0.03 1.37; Ru 1.47 2.06 -0.72; Ru 1.34 -2.18 0.63; Ru 2.31 -0.44 -1.32; Ru 0.27 -0.40 2.67; Ru -0.93 1.65 -1.96; Ru -0.92 -2.49 -0.62; Ru -1.14 2.38 0.72; Ru -0.11 -0.84 -2.62; Ru -2.46 -0.47 -1.33; Ru 2.59 0.00 1.41; Ru 1.12 2.05 1.98; Ru -1.24 -2.39 2.04; Ru 1.45 1.19 -3.22; Ru 1.43 -2.85 -1.95; Ru -1.24 1.64 3.28; Ru -3.24 2.00 -0.69; Ru -3.38 -2.14 0.63; Ru -0.08 4.02 -1.26; Ru 1.11 -2.83 3.28; Ru -2.05 -0.79 3.93; Ru 3.76 1.62 -1.94; Ru 3.76 -2.47 -0.64; Ru -3.58 2.07 2.01; Ru 4.64 0.00 -0.05; Ru 2.23 -1.25 -3.88; Ru 0.21 -4.44 1.38; Ru -0.89 0.79 -4.52; Ru 3.44 -2.42 2.05; Ru -0.89 -3.29 -3.22; Ru -3.23 1.20 -3.23; Ru -2.45 -1.25 -3.88; Ru 2.62 -0.80 3.94; Ru 1.08 1.23 4.57; Ru 2.24 3.64 -2.60; Ru 2.30 4.47 -0.05; Ru 3.44 1.65 3.29; Ru -0.11 3.23 -3.88; Ru -2.39 4.46 -0.07; Ru -2.45 3.65 -2.59; Ru -4.43 -0.39 2.61; Ru -2.08 4.06 2.62; Ru 4.59 -0.83 -2.56; Ru 0.30 -1.21 5.20; Ru 0.29 3.68 3.91; Ru -0.11 -1.65 -5.15; Ru -1.27 -3.25 4.56; Ru -3.61 1.22 4.55; Ru 3.79 0.78 -4.52; Ru 3.80 -3.28 -3.22; Ru 1.45 0.38 -5.81; Ru 1.45 -3.69 -4.53; Ru -1.27 0.81 5.87; Ru -5.78 2.34 0.70; Ru 2.23 2.81 -5.17; Ru -4.75 4.04 -1.28; Ru -2.45 2.81 -5.17; Ru -2.04 3.24 5.21; Ru 3.42 -3.25 4.57; Ru -3.24 0.38 -5.81; Ru 2.64 3.25 5.21; Ru 4.91 -4.44 1.39; Ru 3.42 0.81 5.87; Ru -0.11 2.41 -6.44; Ru -4.40 3.68 3.92; Ru -4.79 3.22 -3.88; Ru 1.08 -3.66 5.86; Ru -2.05 -1.64 6.50; Ru 6.11 -2.87 -1.96; Ru 4.58 -1.65 -5.17; Ru 0.29 2.84 6.51; Ru 2.23 -2.06 -6.45; Ru -0.89 -0.03 -7.09; Ru -0.89 -4.09 -5.81; Ru -2.45 -2.06 -6.45; Ru 2.64 -1.63 6.51; Ru 1.08 0.40 7.14; Ru 5.80 -2.83 3.28; Ru 4.98 -1.22 5.21; Ru -3.60 0.40 7.14; Ru 3.79 -0.03 -7.09; Ru 3.79 -4.09 -5.81; Ru 0.29 -2.04 7.78; Ru -0.11 -2.47 -7.74; Ru 2.23 2.01 -7.74; Ru -1.26 -4.07 7.14; Ru -6.77 4.07 2.62; Ru -4.39 2.84 6.51; Ru -2.45 2.01 -7.74; Ru -4.79 2.41 -6.44; Ru -2.05 2.43 7.78; Ru 6.13 -3.69 -4.53; Ru 1.45 4.45 -7.09; Ru -1.26 -0.01 8.42; Ru 1.45 -0.44 -8.39; Ru 2.63 2.43 7.78; Ru 3.42 -4.08 7.14; Ru -3.24 4.45 -7.09; Ru 5.76 -3.67 5.86; Ru -3.23 -0.43 -8.39; Ru 3.42 -0.01 8.42; Ru -0.11 1.58 -9.03; Ru 0.30 2.02 9.07; Ru 4.57 -2.47 -7.73; Ru -0.89 4.04 -8.39; Ru 4.98 -2.04 7.78; Ru 1.08 4.46 8.42; Ru -2.04 -2.45 9.07; Ru 2.24 -2.89 -9.03; Ru -0.92 -0.86 -9.67; Ru 2.64 -2.45 9.07; Ru -2.45 -2.89 -9.02; Ru 1.08 -0.42 9.73; Ru -3.60 4.46 8.42; Ru -4.39 2.02 9.07; Ru -4.79 1.58 -9.03; Ru -3.61 -0.43 9.72; Ru 3.76 -0.86 -9.67; Ru 1.42 3.61 -9.67; Ru -1.27 4.05 9.72; Ru 2.27 1.20 -10.33; Ru -2.41 1.20 -10.33; Ru -2.05 1.59 10.36; Ru 0.29 -2.88 10.36; Ru 2.64 1.59 10.36; Ru -3.26 3.61 -9.67; Ru -0.07 -3.28 -10.33; Ru -5.57 4.04 -8.39; Ru 1.42 -1.26 -10.94; Ru -1.23 -0.85 11.00; Ru -0.92 3.21 -10.94; Ru -3.26 -1.26 -10.94; Ru 3.45 -0.85 11.00; Ru -0.04 0.77 -11.55; Ru 1.11 3.62 11.00; Ru 0.26 1.20 11.66; Ru 4.62 -3.28 -10.33; Ru 4.98 -2.88 10.36; Ru -5.95 4.05 9.72; Ru -3.58 3.62 11.00; Ru -2.09 -3.28 11.66; Ru 2.30 -3.71 -11.55; Ru -2.39 -3.71 -11.55; Ru 1.11 -1.26 12.27; Ru 2.60 -3.28 11.66; Ru -1.08 -1.57 -12.27; Ru -4.73 0.77 -11.55; Ru -4.43 1.20 11.66; Ru 1.27 2.91 -12.27; Ru -5.60 3.21 -10.94; Ru -1.23 3.21 12.27; Ru -3.58 -1.26 12.27; Ru 3.61 -1.57 -12.27; Ru -3.42 2.91 -12.27; Ru -2.11 0.77 12.88; Ru 2.57 0.77 12.88; Ru 0.23 -3.71 12.88; Ru -5.92 3.21 12.27; Ru 4.92 -3.71 12.88"}, "run_times": ["relaxations with the learned potential PET-MAD, which propose the guest's sites, 3 runs (96 to 160 atoms): 127 to 278 s each on 16 vCPUs (AMD EPYC, Intel Xeon).", "r²SCAN relaxation, 4 runs (96 to 97 atoms): 79 to 598 s each on 8 vCPUs (AMD EPYC).", "r²SCAN single point, with a search for lower electronic states, in the DFT code, 2 runs (96 atoms): 659 to 938 s each on 8 vCPUs (AMD EPYC).", "PBEsol stresses of the perfect crystal, for its lattice, in the DFT code (2 atoms): 13 s on 16 vCPUs (AMD EPYC).", "PBEsol single point, with a search for lower electronic states, in the DFT code, 2 runs (96 atoms): 295 to 612 s each on 8 vCPUs (AMD EPYC).", "RPBE stresses of the perfect crystal, for its lattice, in the DFT code (2 atoms): 13 s on 16 vCPUs (AMD EPYC).", "RPBE single point, with a search for lower electronic states, in the DFT code, 2 runs (96 atoms): 255 to 512 s each on 8 vCPUs (AMD EPYC).", "r²SCAN relaxation, 10 runs (160 to 161 atoms): 11 to 89 s each on one H200.", "r²SCAN relaxation, 5 runs (160 to 161 atoms): 17 to 47 s each on one H100.", "r²SCAN relaxation (160 atoms): 274 s on 16 vCPUs (AMD EPYC).", "r²SCAN single point, with a search for lower electronic states, in the DFT code, 6 runs (160 to 161 atoms): 60 to 304 s each on one H200.", "r²SCAN single point, with a search for lower electronic states, in the DFT code, 6 runs (160 atoms): 1,312 to 1,764 s each on 16 vCPUs (AMD EPYC).", "PBEsol single point, with a search for lower electronic states, in the DFT code, 5 runs (160 to 161 atoms): 25 to 104 s each on one H200.", "RPBE single point, with a search for lower electronic states, in the DFT code, 3 runs (160 atoms): 28 to 50 s each on one H100.", "r²SCAN single point, with a search for lower electronic states, in the DFT code (161 atoms): 299 s on one H100.", "RPBE single point, with a search for lower electronic states, in the DFT code, 2 runs (160 to 161 atoms): 42 to 45 s each on one H200."]}